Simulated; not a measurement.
{"material": "P-1 Bi₄O₇(010) on Fd-3m Ge(111)", "family": "junctions of semiconductors and insulators", "design": {"substrate": "Ge", "film": "Bi4O7", "fit": 1}, "method": "One abrupt interface between two stoichiometric slabs in vacuum, at 0 K, with the film strained to the substrate. Indices are on the axes of each space group's standard setting. Each crystal was relaxed beforehand in r²SCAN+rVV10 in VASP. The learned potential PET-MAD ranked its faces and endings, and with D3 chose the arrangement, and but for magnetic metals and some other magnets set the film's thinning and inner displacements and each slab's far face, which DFT holds as they are. r²SCAN+rVV10 in our DFT code (PAW, 480 eV, dipole correction) relaxed up to 6 Å on each side of the interface, and the same atoms of each slab alone, for up to three pairs of endings. The values are those of the pair with the highest work of separation less the cost of its two cuts, which is the potential's less what the bare slabs gain in DFT. Band edges are those of the unstrained bulk crystals in HSE06, plus any spin–orbit shift from r²SCAN in VASP, lined up by the atoms' potentials in each slab's middle, and followed to the interface along any field there.", "check_against_measurements": {"summary": "The valence offsets were compared with published measurements on 103 pairs, whatever face was measured, and the conduction offsets on 40, many of them derived from measured gaps. They were 0.91 and 0.93 eV off (root mean square). Half of the valence offsets were within 0.38 eV, but 19 missed by over 1 eV, and the worst by 3.9 eV. Sorted afterwards, those with a face that is said to be made neutral by a partly filled plane, or with a warning of a field, did no better than predicting no change, and those with a gap of over 6 eV were about 1.2 eV off. The work and the dipole are unchecked. About a fifth of the library was added after this comparison: most of its magnets, ordered alloys and semimetals, every crystal of over 24 atoms, and those with Pr, Nd or a noble gas.", "properties": {"valence offset": {"bar": "missed, with a mean error in a change of 0.92 eV, against a bar of 0.35 and 1.76 for predicting no change", "least_change_taken_as_resolved": "0.95 eV"}, "conduction offset": {"bar": "missed, with a mean error in a change of 0.70 eV, against a bar of 0.35 and 1.42 for predicting no change", "least_change_taken_as_resolved": "0.95 eV"}}}, "known_limit": "Our DFT code often warns that a k-mesh, which is shifted off Γ, lacks the crystal's symmetry. For 107 bulk crystals with that warning, the HSE06 gaps were within 0.1 eV of VASP's. Its effect on the slabs is untested.", "warnings": ["Nothing tests how far the two crystals would react in time, or whether this interface could be grown. Other faces, endings or oxygen contents can give very different values."], "caution": "Some of these results are doubtful; see the notes after them.", "substrate": {"formula": "Ge", "space_group": "Fd-3m", "lattice_lengths_A": [5.658, 5.658, 5.658], "face": "(111)", "cells_in_the_ending": 1, "outer_planes_before_relaxing": "Ge, Ge at 0.8 Å", "hse06_gap_eV": 0.67, "r2scan_rvv10_gap_without_spin_orbit_coupling_eV": 0.44, "spin_orbit_coupling_included": true, "bare_ionisation_energy_eV": 4.83, "bare_electron_affinity_eV": 4.15}, "film": {"formula": "Bi4O7", "space_group": "P-1", "lattice_lengths_A": [6.724, 6.945, 7.801], "face": "(010)", "cells_in_the_ending": 1, "outer_planes_before_relaxing": "Bi₂, O₂ at 1.0 Å, O₂ at 1.3 Å, O₃ at 2.9 Å (the cut goes through a plane of Bi₄, and leaves it partly filled, with Bi₂)", "on_the_relaxed_bare_face": "each element's outermost atom lies at a depth of 0.0 Å for Bi and 0.8 Å for O", "note": "The lattice lengths are the unstrained crystal's, and the bare levels the strained film's.", "hse06_gap_eV": 2.09, "r2scan_rvv10_gap_without_spin_orbit_coupling_eV": 1.45, "spin_orbit_coupling_included": true, "bare_ionisation_energy_eV": 4.95, "bare_electron_affinity_eV": 2.86}, "fit": "1 cell of Bi₄O₇(010) on 4 of Ge(111), with [100] along [1-21], in 55.4 Å² and 148 atoms; the film is strained by +3.8% and +1.8% in the plane and −1.7% along its normal", "values": {"valence_offset_eV": -0.86, "conduction_offset_eV": 0.56, "work_of_separation_J_per_m2": 1.43, "shortest_distance_across_A": 1.77, "interface_dipole_eV": -0.73, "alignment": "straddling (type I), with the lower conduction edge in Ge and the higher valence edge in Ge"}, "standard_errors": {}, "definitions": {"valence_offset_eV": "The film's valence edge less the substrate's.", "conduction_offset_eV": "The film's conduction edge less the substrate's.", "work_of_separation_J_per_m2": "The energy to part the interface into two relaxed slabs, with the film still strained.", "shortest_distance_across_A": "The shortest distance between an atom of the substrate and one of the film.", "interface_dipole_eV": "How far joining raises the film's levels against the substrate's, from where a common vacuum level puts them."}, "search": ["the learned potential PET-MAD, with D3's dispersion, relaxed 32 placings of 2 pairs of endings, and has a work of separation of 1.47 J/m² for this one", "Ge ends, before relaxing and in one cell of its face, in Ge, Ge at 0.8 Å", "Bi₄O₇ ends, before relaxing and in one cell of its face, in Bi₂, O₂ at 1.0 Å, O₂ at 1.3 Å, O₃ at 2.9 Å (the cut goes through a plane of Bi₄, and leaves it partly filled, with Bi₂)", "the far face of Ge, away from the interface, is capped with hydrogen, which the count of atoms includes"], "other_endings": ["in the same DFT with Bi₄O₇ ending in another arrangement of the same planes, which ranks 1.04 J/m² behind: valence offset −0.67 eV, conduction offset +0.75 eV, dipole −0.57 eV and work of separation 0.38 J/m², with a bare ionisation energy of 4.92 eV for Bi₄O₇ and Bi–Ge nearest across (its joined cell's furthest atom, of Bi, moved 0.75 Å)"], "bonding": "shortest distance across 1.77 Å (O–Ge, the film's atom first); contacts within 1.17 times their covalent radii and 0.7 Å of both atoms' shortest: O–Ge 3.6 per nm² at 1.77 Å", "structure": {"cell_A": [[0.0, 6.93, 0.0], [-8.002, 0.0, 0.0], [0.0, 0.0, 64.0]], "symbols": "Ge Ge Ge Ge Ge Ge Ge Ge Ge Ge Ge Ge Ge Ge H Ge Ge Ge Ge Ge Ge Ge Ge Ge Ge Ge Ge Ge Ge H Ge Ge Ge Ge Ge Ge Ge Ge Ge Ge Ge Ge Ge Ge H Ge Ge Ge Ge Ge Ge Ge Ge Ge Ge Ge Ge Ge Ge H Bi Bi O O O O O O O Bi Bi Bi Bi O O O O O O O Bi Bi Bi Bi O O O O O O O Bi Bi Bi Bi O O O O O O O Bi Bi Bi Bi O O O O O O O Bi Bi Bi Bi O O O O O O O Bi Bi Bi Bi O O O O O O O Bi Bi Bi Bi O O O O O O O Bi Bi", "substrate_atoms": 60, "positions_from_the_learned_potential_A": [[-1.99, 1.16, 8.72], [-3.99, 2.31, 9.5], [-3.99, 2.31, 11.94], [-3.99, 0.0, 12.76], [-4.0, -0.0, 15.21], [-2.0, 1.15, 16.03], [-2.0, 1.15, 18.48], [-4.0, 2.31, 19.3], [-4.0, 2.31, 21.75], [-4.0, -0.0, 22.56], [-4.01, 0.02, 25.02], [-2.0, 1.16, 25.89], [-2.01, 1.25, 28.35], [-4.01, 2.37, 29.32], [-1.99, 1.16, 7.18], [-3.99, 4.62, 8.72], [-5.99, 5.78, 9.5], [-5.99, 5.78, 11.94], [-5.99, 3.47, 12.76], [-6.0, 3.46, 15.21], [-4.0, 4.62, 16.03], [-4.0, 4.62, 18.48], [-6.0, 5.77, 19.3], [-6.0, 5.77, 21.75], [-6.0, 3.46, 22.56], [-6.01, 3.44, 25.0], [-4.02, 4.62, 25.8], [-4.03, 4.57, 28.22], [-6.01, 5.77, 29.1], [-3.99, 4.62, 7.18], [-5.99, 1.16, 8.72], [-7.99, 2.31, 9.5], [-7.99, 2.31, 11.94], [-7.99, 0.0, 12.76], [0.0, 0.0, 15.21], [-6.0, 1.15, 16.03], [-6.0, 1.15, 18.48], [-8.0, 2.31, 19.3], [-8.0, 2.31, 21.75], [0.0, 0.0, 22.56], [-0.0, 0.02, 25.02], [-6.01, 1.15, 25.93], [-6.0, 1.23, 28.42], [-0.01, 2.37, 29.31], [-5.99, 1.16, 7.18], [-7.99, 4.62, 8.72], [-1.99, 5.78, 9.5], [-1.99, 5.78, 11.94], [-1.99, 3.47, 12.76], [-2.0, 3.46, 15.21], [-0.0, 4.62, 16.03], [-0.0, 4.62, 18.48], [-2.0, 5.77, 19.3], [-2.0, 5.77, 21.75], [-2.0, 3.46, 22.56], [-2.01, 3.46, 25.01], [-8.0, 4.62, 25.8], [-7.99, 4.58, 28.22], [-2.02, 5.78, 28.95], [-7.99, 4.62, 7.18], [-4.27, 0.49, 56.82], [-0.23, 0.61, 56.35], [-4.28, 5.59, 56.08], [-0.23, 5.57, 55.97], [-2.51, 1.19, 55.8], [-6.0, 1.16, 55.76], [-0.27, 1.03, 54.24], [-6.59, 3.51, 54.1], [-1.94, 3.54, 53.97], [-4.3, 4.96, 53.92], [-6.24, 1.52, 53.61], [-2.31, 1.53, 53.65], [-0.22, 4.9, 53.84], [-2.69, 6.44, 53.36], [-5.94, 6.42, 53.31], [-4.27, 2.15, 53.2], [-6.59, 1.77, 51.57], [-1.84, 1.66, 51.64], [-4.53, 4.67, 51.58], [-8.0, 4.6, 51.31], [-2.19, 5.9, 50.64], [-4.31, 2.74, 50.67], [-6.18, 5.77, 50.42], [-0.28, 2.61, 50.43], [-2.48, 3.91, 49.77], [-5.97, 3.81, 49.54], [-0.59, 6.77, 49.42], [-3.85, 6.68, 49.43], [-6.19, 6.34, 47.93], [-4.51, 2.07, 47.83], [-7.77, 2.06, 47.66], [-2.28, 3.46, 47.43], [-4.19, 0.01, 47.37], [-0.19, 0.01, 47.37], [-6.1, 3.49, 47.31], [-0.61, 4.89, 47.08], [-3.86, 4.88, 46.9], [-2.2, 0.61, 46.8], [-4.52, 0.28, 45.31], [-7.78, 0.18, 45.31], [-2.43, 3.15, 45.2], [-5.9, 3.05, 44.96], [-0.09, 4.35, 44.3], [-2.21, 1.18, 44.32], [-4.08, 4.22, 44.07], [-6.19, 1.05, 44.08], [-0.38, 2.36, 43.42], [-3.87, 2.26, 43.19], [-6.49, 5.22, 43.07], [-1.75, 5.13, 43.08], [-4.09, 4.79, 41.58], [-2.41, 0.52, 41.48], [-5.67, 0.51, 41.31], [-0.18, 1.91, 41.08], [-2.09, 5.39, 41.02], [-6.09, 5.39, 41.02], [-4.0, 1.94, 40.96], [-6.51, 3.34, 40.73], [-1.76, 3.33, 40.55], [-0.09, 5.99, 40.45], [-2.42, 5.66, 38.96], [-5.68, 5.56, 38.96], [-0.32, 1.59, 38.85], [-3.8, 1.49, 38.61], [-5.99, 2.8, 37.95], [-0.11, 6.56, 37.98], [-1.98, 2.67, 37.72], [-4.08, 6.43, 37.74], [-6.28, 0.8, 36.86], [-1.77, 0.77, 36.7], [-4.49, 3.85, 36.8], [-7.7, 3.66, 36.9], [-2.0, 3.22, 35.16], [-0.31, 6.02, 35.18], [-3.5, 5.94, 35.08], [-6.08, 0.49, 34.73], [-0.01, 3.93, 34.81], [-3.99, 3.9, 34.77], [-1.94, 0.45, 34.61], [-4.38, 1.82, 34.61], [-7.62, 1.87, 34.28], [-5.99, 4.43, 34.07], [-0.28, 4.21, 32.67], [-3.77, 4.04, 32.65], [-6.02, 5.62, 30.9], [-2.04, 5.53, 30.73], [-6.07, 3.8, 31.94], [-2.0, 3.59, 31.49]], "relaxed_positions_A": [[-1.99, 1.16, 8.72], [-3.99, 2.31, 9.5], [-3.99, 2.31, 11.94], [-3.99, 0.0, 12.76], [-4.0, 0.0, 15.21], [-2.0, 1.15, 16.03], [-2.0, 1.15, 18.48], [-4.0, 2.31, 19.3], [-4.0, 2.31, 21.75], [-4.0, 0.0, 22.56], [-4.01, 0.01, 25.02], [-1.99, 1.17, 25.81], [-1.96, 1.13, 28.29], [-3.94, 2.28, 29.09], [-1.99, 1.16, 7.18], [-3.99, 4.62, 8.72], [-5.99, 5.78, 9.5], [-5.99, 5.78, 11.94], [-5.99, 3.47, 12.76], [-6.0, 3.46, 15.21], [-4.0, 4.62, 16.03], [-4.0, 4.62, 18.48], [-6.0, 5.77, 19.3], [-6.0, 5.77, 21.75], [-6.0, 3.46, 22.56], [-6.0, 3.44, 25.0], [-4.02, 4.61, 25.77], [-4.01, 4.55, 28.19], [-5.98, 5.66, 29.15], [-3.99, 4.62, 7.18], [-5.99, 1.16, 8.72], [-7.99, 2.31, 9.5], [-7.99, 2.31, 11.94], [-7.99, 0.0, 12.76], [0.0, 0.0, 15.21], [-6.0, 1.15, 16.03], [-6.0, 1.15, 18.48], [-8.0, 2.31, 19.3], [-8.0, 2.31, 21.75], [0.0, 0.0, 22.56], [0.02, 0.01, 25.03], [-5.99, 1.16, 25.92], [-5.98, 1.1, 28.45], [-0.0, 2.27, 29.14], [-5.99, 1.16, 7.18], [-7.99, 4.62, 8.72], [-1.99, 5.78, 9.5], [-1.99, 5.78, 11.94], [-1.99, 3.47, 12.76], [-2.0, 3.46, 15.21], [0.0, 4.62, 16.03], [0.0, 4.62, 18.48], [-2.0, 5.77, 19.3], [-2.0, 5.77, 21.75], [-2.0, 3.46, 22.56], [-1.99, 3.48, 25.01], [-7.98, 4.61, 25.8], [-7.97, 4.54, 28.22], [-2.0, 5.71, 28.94], [-7.99, 4.62, 7.18], [-4.34, 0.52, 56.93], [-0.31, 0.63, 56.45], [-4.36, 5.62, 56.19], [-0.31, 5.6, 56.08], [-2.59, 1.21, 55.91], [-6.08, 1.18, 55.87], [-0.35, 1.06, 54.35], [-6.67, 3.53, 54.21], [-2.02, 3.56, 54.08], [-4.38, 4.99, 54.03], [-6.32, 1.55, 53.72], [-2.39, 1.55, 53.76], [-0.3, 4.93, 53.95], [-2.77, 6.46, 53.47], [-6.02, 6.44, 53.41], [-4.35, 2.18, 53.31], [-6.67, 1.8, 51.68], [-1.92, 1.69, 51.75], [-4.61, 4.69, 51.69], [-8.08, 4.63, 51.42], [-2.27, 5.93, 50.75], [-4.39, 2.76, 50.78], [-6.26, 5.8, 50.53], [-0.36, 2.63, 50.54], [-2.56, 3.94, 49.88], [-6.05, 3.84, 49.65], [-0.67, 6.8, 49.53], [-3.93, 6.71, 49.53], [-6.27, 6.36, 48.04], [-4.59, 2.1, 47.94], [-7.85, 2.09, 47.77], [-2.36, 3.49, 47.54], [-4.27, 0.04, 47.48], [-0.27, 0.04, 47.47], [-6.18, 3.52, 47.42], [-0.69, 4.92, 47.19], [-3.94, 4.91, 47.01], [-2.27, 0.64, 46.91], [-4.6, 0.31, 45.41], [-7.86, 0.21, 45.42], [-2.51, 3.17, 45.31], [-5.98, 3.07, 45.07], [-0.17, 4.38, 44.4], [-2.29, 1.21, 44.43], [-4.16, 4.25, 44.18], [-6.26, 1.08, 44.19], [-0.46, 2.39, 43.53], [-3.95, 2.29, 43.3], [-6.57, 5.25, 43.18], [-1.83, 5.16, 43.19], [-4.17, 4.81, 41.69], [-2.49, 0.55, 41.59], [-5.75, 0.53, 41.42], [-0.26, 1.94, 41.19], [-2.17, 5.42, 41.13], [-6.17, 5.42, 41.13], [-4.08, 1.97, 41.07], [-6.59, 3.37, 40.84], [-1.84, 3.36, 40.66], [-0.17, 6.02, 40.56], [-2.5, 5.69, 39.07], [-5.76, 5.59, 39.07], [-0.4, 1.62, 38.96], [-3.88, 1.52, 38.72], [-6.07, 2.82, 38.06], [-0.19, 6.59, 38.09], [-2.06, 2.69, 37.83], [-4.16, 6.46, 37.85], [-6.34, 0.85, 37.01], [-1.89, 0.75, 36.91], [-4.74, 3.93, 36.79], [-7.85, 3.62, 37.11], [-2.15, 3.01, 35.43], [-0.21, 6.22, 35.47], [-3.3, 5.77, 35.22], [-6.21, 0.45, 34.87], [-0.13, 3.94, 34.99], [-4.0, 3.88, 34.83], [-1.82, 0.53, 34.79], [-4.64, 1.95, 34.55], [-7.75, 1.75, 34.35], [-5.87, 4.59, 33.92], [-0.21, 4.16, 32.45], [-3.45, 3.92, 32.74], [-5.95, 5.52, 30.91], [-2.07, 5.56, 30.7], [-6.12, 3.73, 32.04], [-1.92, 3.59, 31.41]], "largest_force_eV_per_A": 0.076}, "notes_on_the_results": {"warnings": ["Bi₄O₇'s bare levels, and so the dipole, are those of its partly filled plane, and may be far from a real surface's. So may the line-up, where the crystals hardly bond.", "The joined cell has rearranged, moving an atom of O in Bi₄O₇ by 2.3 Å, and another search could end elsewhere.", "The crystals have begun to react or mix, and the values include that. These atoms have lost at least half of their shortest bonds to their own crystal, and are bonded to the other: 2 O of Bi₄O₇ (from Bi to Ge)."]}, "run_times": ["structure search with the learned potential PET-MAD and D3 (148 atoms): 361 s on 16 vCPUs (Intel Xeon).", "r²SCAN+rVV10 potentials and edges of a bulk crystal in our DFT code, 2 runs (2 to 22 atoms): 3 to 9 s each on 16 vCPUs (AMD EPYC).", "HSE06 band edges of a bulk crystal in our DFT code (2 atoms): 4 s on 16 vCPUs (AMD EPYC).", "HSE06 band edges of a bulk crystal in our DFT code (22 atoms): 31 s on 60 vCPUs (AMD EPYC).", "r²SCAN+rVV10 relaxation of a slab in our DFT code, 5 runs (60 to 148 atoms): 45 to 604 s each on 16 vCPUs (AMD EPYC).", "r²SCAN+rVV10 single point of a slab in our DFT code, 2 runs (148 atoms): 258 to 269 s each on 60 vCPUs (Intel Xeon).", "r²SCAN+rVV10 single point of a slab in our DFT code, 3 runs (60 to 88 atoms): 69 to 89 s each on 16 vCPUs (AMD EPYC)."]}